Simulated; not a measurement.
{"material": "Fm-3m Pt(100) on C2/m MgMoO₄(110)", "family": "metals on semiconductors and insulators", "design": {"substrate": "MgMoO4", "film": "Pt", "fit": 1}, "method": "One abrupt interface between two stoichiometric slabs in vacuum, at 0 K, with the film strained to the substrate. Indices are on the axes of each space group's standard setting. Each crystal was relaxed beforehand in r²SCAN+rVV10 in VASP. The learned potential PET-MAD ranked its faces and endings, and with D3 chose the arrangement, and but for magnetic metals and some other magnets set the film's thinning and inner displacements and each slab's far face, which DFT holds as they are. r²SCAN+rVV10 in our DFT code (PAW, 480 eV, dipole correction) relaxed up to 6 Å on each side of the interface, and the same atoms of each slab alone, for up to three pairs of endings. The values are those of the pair with the highest work of separation less the cost of its two cuts, which is the potential's less what the bare slabs gain in DFT. Band edges are those of the unstrained bulk crystals in HSE06, plus any spin–orbit shift from r²SCAN in VASP, lined up by the atoms' potentials in each slab's middle, and followed to the interface along any field there.", "check_against_measurements": {"summary": "The barriers were compared with published measurements on 249 pairs, whatever face was measured and with a pair's two barriers related by its measured gap, and were 0.45 eV off for electrons and 0.53 for holes (root mean square), with the largest misses on wide gaps. Their differences between two substrates under one metal beat predicting none, though for electrons only narrowly without the gaps of over 5 eV, but those between two metals on one substrate didn't: they were 0.44 eV off against 0.38, though 70% of those measured at 0.2 eV or more had the right sign. The works were compared with those of 62 pairs, mostly from liquid drops on ceramics or glass and then raised by 28% (the median by which the solid metals' calculated surface energies exceed their liquids' measured surface tensions), and were 0.76 J/m² too high on average, most of all on nitrides, SiC and diamond, and their differences were worse than predicting none (1.04 against 0.54 J/m²). The dipole is unchecked. Where two metals' barriers were calculated to differ by 0.65 eV or more, the measured difference was typically a third of that, so a ranking of metals is the calculation's, and may not hold in real contacts. The 25 electron barriers that were calculated at 0.6 eV or less, with 1.5 eV or more for holes, were 0.5 eV too low on average. About a fifth of the library was added after this comparison: most of its magnets, ordered alloys and semimetals, every crystal of over 24 atoms, and those with Pr, Nd or a noble gas. Eleven electron barriers with those metals, seven of them Cr's, were then 0.77 eV off, or 0.43 without Cr on BN, which was 2.2 eV too low. Three more were stopped unfinished.", "properties": {"electron barrier": {"bar": "missed, with an error in a change of substrate of 0.63 eV, against a bar of 0.40 and 1.31 for predicting no change", "least_change_taken_as_resolved": "0.65 eV"}, "hole barrier": {"bar": "missed, with an error in a change of substrate of 0.80 eV, against a bar of 0.40 and 1.71 for predicting no change", "least_change_taken_as_resolved": "0.8 eV"}}, "failed": {"a barrier's change between two metals on one substrate": "an error of 0.44 eV, against a bar of 0.40 and 0.38 for predicting no change", "work of separation": "an error in a change of 1.04 J/m², against a bar of 0.45 and 0.54 for predicting no change"}}, "known_limit": "Against measurements of liquid metals on crystals with a gap, this method's works of separation did worse than predicting no change. They are those of ideal, clean faces, and can be many times the measured ones, above all on diamond, SiC and nitrides.", "warnings": ["Nothing tests how far the two crystals would react in time, or whether this interface could be grown. Other faces, endings or oxygen contents can give very different values."], "substrate": {"formula": "MgMoO4", "space_group": "C2/m", "lattice_lengths_A": [10.24, 9.211, 7.018], "face": "(110)", "cells_in_the_ending": 1, "outer_planes_before_relaxing": "O₂, Mg₂O₄ at 0.6 Å, Mo₂ at 1.0 Å, O₃ at 2.6 Å", "on_the_relaxed_bare_face": "each element's outermost atom lies at a depth of 0.0 Å for O, 0.5 Å for Mg and 0.8 Å for Mo", "hse06_gap_eV": 5.12, "r2scan_rvv10_gap_without_spin_orbit_coupling_eV": 4.03, "spin_orbit_coupling_included": true, "bare_ionisation_energy_eV": 7.97, "bare_electron_affinity_eV": 2.86}, "film": {"formula": "Pt", "space_group": "Fm-3m", "lattice_lengths_A": [3.935, 3.935, 3.935], "face": "(100)", "cells_in_the_ending": 1, "outer_planes_before_relaxing": "Pt, Pt at 2.0 Å", "note": "The lattice lengths are the unstrained crystal's, and the bare levels the strained film's.", "bare_work_function_eV": 5.81}, "fit": "12 cells of Pt(100) on 2 of MgMoO₄(110), with [011] along [1-12], in 94.3 Å² and 216 atoms; the film is strained by +4.0% and −2.5% in the plane and −1.3% along its normal", "values": {"electron_barrier_eV": 1.65, "hole_barrier_eV": 3.46, "work_of_separation_J_per_m2": 0.77, "shortest_distance_across_A": 2.1, "interface_dipole_eV": 1.3}, "standard_errors": {}, "definitions": {"electron_barrier_eV": "The substrate's conduction edge less the Fermi level.", "hole_barrier_eV": "The Fermi level less the substrate's valence edge.", "work_of_separation_J_per_m2": "The energy to part the interface into two relaxed slabs, with the film still strained.", "shortest_distance_across_A": "The shortest distance between an atom of the substrate and one of the film.", "interface_dipole_eV": "How far joining raises the film's levels against the substrate's, from where a common vacuum level puts them."}, "search": ["the learned potential PET-MAD, with D3's dispersion, relaxed 32 placings, and has a work of separation of 0.76 J/m² for this one", "MgMoO₄ ends, before relaxing and in one cell of its face, in O₂, Mg₂O₄ at 0.6 Å, Mo₂ at 1.0 Å, O₃ at 2.6 Å"], "other_endings": [], "bonding": "shortest distance across 2.10 Å (Pt–O, the film's atom first); contacts within 1.17 times their covalent radii and 0.7 Å of both atoms' shortest: Pt–O 4.2 per nm² at 2.10–2.25 Å, Pt–Mg 6.4 per nm² at 2.92–3.13 Å, Pt–Mo 2.1 per nm² at 3.24–3.37 Å", "structure": {"cell_A": [[-5.328, 6.843, 0.0], [-8.445, -6.843, 0.0], [0.0, 0.0, 43.2]], "symbols": "O O Mg O O Mg O O Mo Mo O O O O Mo Mo O O Mg O O Mg O O O O Mg O O Mg O O Mo Mo O O O O Mo Mo O O Mg O O Mg O O O O Mg O O Mg O O Mo Mo O O O O Mo Mo O O Mg O O Mg O O O O Mg O O Mg O O Mo Mo O O O O Mo Mo O O Mg O O Mg O O O O Mg O O Mg O O Mo Mo O O O O Mo Mo O O Mg O O Mg O O O O Mg O O Mg O O Mo Mo O O O O Mo Mo O O Mg O O Mg O O Pt Pt Pt Pt Pt Pt Pt Pt Pt Pt Pt Pt Pt Pt Pt Pt Pt Pt Pt Pt Pt Pt Pt Pt Pt Pt Pt Pt Pt Pt Pt Pt Pt Pt Pt Pt Pt Pt Pt Pt Pt Pt Pt Pt Pt Pt Pt Pt Pt Pt Pt Pt Pt Pt Pt Pt Pt Pt Pt Pt Pt Pt Pt Pt Pt Pt Pt Pt Pt Pt Pt Pt", "substrate_atoms": 144, "positions_from_the_learned_potential_A": [[-9.82, -2.01, 6.51], [-8.15, -4.3, 6.76], [-10.19, -3.96, 6.96], [-1.72, 0.81, 6.74], [-5.47, 5.37, 6.94], [-6.57, 0.49, 7.13], [-3.75, 3.11, 6.94], [-4.56, 0.21, 7.0], [-9.84, -0.44, 7.29], [-5.33, 3.68, 7.44], [-10.33, -3.78, 8.94], [-9.55, -0.69, 8.99], [-6.27, 0.65, 9.09], [-5.54, 3.63, 9.17], [-10.57, -3.85, 10.65], [-6.01, 0.25, 10.76], [-11.33, -0.47, 11.01], [-3.7, 3.53, 11.12], [-9.31, -0.65, 11.03], [-1.98, 1.32, 11.14], [-7.25, -1.0, 11.12], [-5.68, 3.79, 11.2], [-9.35, -2.74, 11.46], [-5.99, 1.81, 11.66], [-9.13, -0.58, 13.13], [-5.78, 3.97, 13.34], [-9.44, -2.56, 13.59], [-9.43, -4.6, 13.7], [-13.15, -0.08, 13.73], [-5.81, 1.88, 13.74], [-11.43, -2.33, 13.8], [-3.78, 1.67, 13.82], [-2.21, 0.96, 14.06], [-4.58, 5.07, 14.21], [-9.47, -2.32, 15.59], [-1.95, 0.56, 15.74], [-5.56, 2.08, 15.76], [-4.92, 4.96, 15.91], [-9.82, -2.43, 17.29], [-5.3, 1.67, 17.43], [-3.73, 0.96, 17.67], [-11.41, -1.88, 17.7], [-1.7, 0.75, 17.75], [-9.69, -4.13, 17.76], [-6.53, 0.39, 17.8], [-4.96, 5.19, 17.91], [-8.62, -1.33, 18.16], [-5.27, 3.22, 18.36], [-1.51, 0.82, 19.84], [-5.05, 5.37, 20.04], [-8.69, -1.17, 20.33], [-8.73, -3.23, 20.35], [-5.53, 1.32, 20.35], [-5.1, 3.28, 20.41], [-10.67, -0.92, 20.66], [-3.07, 3.05, 20.61], [-9.94, -4.49, 20.78], [-12.29, -0.36, 20.9], [-8.57, -1.26, 22.41], [-9.59, -4.86, 22.45], [-5.0, 3.47, 22.44], [-12.71, -0.32, 22.59], [-8.98, -1.1, 24.09], [-4.69, 3.11, 24.1], [-3.12, 2.36, 24.18], [-10.57, -0.4, 24.16], [-9.56, -4.73, 24.46], [-9.16, -2.81, 24.78], [-5.86, 1.81, 24.57], [-12.55, -0.19, 24.58], [-0.92, 0.09, 24.76], [-4.52, 4.75, 24.92], [-2.93, -2.01, 6.51], [-6.59, 2.54, 6.76], [-8.63, 2.88, 6.96], [-8.61, 0.81, 6.74], [-7.03, -1.48, 6.94], [-8.13, -6.36, 7.13], [-5.31, -3.73, 6.94], [-11.44, 0.21, 7.0], [-2.95, -0.44, 7.29], [-6.89, -3.16, 7.44], [-8.77, 3.07, 8.94], [-2.66, -0.69, 8.99], [-7.83, -6.19, 9.09], [-7.09, -3.21, 9.17], [-9.01, 2.99, 10.65], [-12.9, 0.25, 10.76], [-4.45, -0.47, 11.01], [-5.26, -3.31, 11.12], [-2.42, -0.65, 11.03], [-8.86, 1.32, 11.14], [-5.69, 5.84, 11.12], [-7.24, -3.06, 11.2], [-7.79, 4.11, 11.46], [-7.55, -5.03, 11.66], [-2.24, -0.58, 13.13], [-7.33, -2.87, 13.34], [-7.88, 4.29, 13.59], [-7.87, 2.24, 13.7], [-6.27, -0.08, 13.73], [-7.37, -4.96, 13.74], [-4.54, -2.33, 13.8], [-10.67, 1.67, 13.82], [-9.09, 0.96, 14.06], [-6.14, -1.78, 14.21], [-7.92, 4.52, 15.59], [-8.84, 0.56, 15.74], [-7.12, -4.76, 15.76], [-6.48, -1.89, 15.91], [-8.26, 4.41, 17.29], [-6.86, -5.17, 17.43], [-10.62, 0.96, 17.67], [-4.53, -1.88, 17.7], [-8.59, 0.75, 17.75], [-8.13, 2.72, 17.76], [-8.08, -6.45, 17.8], [-6.52, -1.65, 17.91], [-1.73, -1.33, 18.16], [-6.83, -3.63, 18.36], [-8.4, 0.82, 19.84], [-6.61, -1.47, 20.04], [-1.81, -1.16, 20.29], [-7.17, 3.63, 20.41], [-7.05, -5.57, 20.3], [-6.66, -3.58, 20.39], [-3.79, -0.9, 20.42], [-4.64, -3.75, 20.53], [-8.4, 2.37, 20.76], [-5.38, -0.35, 20.84], [-1.92, -0.91, 22.32], [-8.18, 1.93, 22.43], [-6.55, -3.68, 22.42], [-5.64, -0.4, 22.55], [-2.16, -1.09, 24.03], [-6.24, -3.7, 24.12], [-9.9, 2.73, 24.37], [-3.8, -0.66, 24.43], [-7.95, 2.2, 24.42], [-7.17, 4.05, 24.36], [-7.41, -4.99, 24.77], [-5.77, -0.2, 24.54], [-7.9, 0.2, 24.74], [-6.58, -2.03, 24.64], [-6.48, 4.81, 36.69], [-6.65, 2.81, 34.81], [-6.48, 4.81, 32.87], [-6.64, 2.8, 30.95], [-6.45, 4.82, 28.95], [-6.73, 2.77, 27.14], [-12.81, -0.33, 36.69], [-4.53, 4.52, 34.81], [-12.81, -0.32, 32.87], [-4.54, 4.54, 30.92], [-12.88, -0.3, 28.94], [-4.48, 4.3, 26.96], [-10.7, 1.38, 36.69], [-10.87, -0.61, 34.81], [-10.7, 1.39, 32.87], [-10.88, -0.61, 30.93], [-10.77, 1.38, 29.03], [-10.95, -0.58, 27.09], [-8.59, 3.1, 36.69], [-8.76, 1.1, 34.81], [-8.59, 3.1, 32.87], [-8.77, 1.09, 30.95], [-8.59, 3.09, 29.06], [-8.84, 1.12, 27.17], [-2.93, 0.24, 36.69], [-3.09, -1.75, 34.81], [-2.93, 0.25, 32.87], [-3.09, -1.75, 30.95], [-2.84, 0.24, 29.02], [-3.14, -1.81, 27.15], [-9.26, -4.89, 36.69], [-0.98, -0.04, 34.81], [-9.26, -4.89, 32.87], [-0.97, -0.05, 30.94], [-9.24, -4.86, 28.94], [-1.17, 0.02, 26.93], [-7.15, -3.18, 36.69], [-7.32, -5.17, 34.81], [-7.15, -3.18, 32.87], [-7.34, -5.15, 30.93], [-7.21, -3.18, 28.97], [-7.29, -5.27, 26.98], [-5.04, -1.47, 36.69], [-5.2, -3.46, 34.81], [-5.04, -1.47, 32.87], [-5.21, -3.47, 30.95], [-5.05, -1.48, 29.06], [-5.23, -3.48, 27.16], [-4.7, 2.53, 36.69], [-4.87, 0.53, 34.81], [-4.7, 2.53, 32.87], [-4.85, 0.54, 30.93], [-4.7, 2.58, 29.01], [-4.83, 0.51, 27.22], [-11.04, -2.61, 36.69], [-2.76, 2.24, 34.81], [-11.04, -2.61, 32.87], [-2.75, 2.25, 30.93], [-11.03, -2.6, 28.98], [-2.73, 2.22, 27.07], [-8.93, -0.9, 36.69], [-9.09, -2.89, 34.81], [-8.93, -0.89, 32.87], [-9.09, -2.89, 30.94], [-8.94, -0.93, 29.01], [-9.24, -2.66, 26.9], [-6.81, 0.81, 36.69], [-6.98, -1.18, 34.81], [-6.81, 0.82, 32.87], [-6.98, -1.17, 30.96], [-6.83, 0.8, 29.04], [-6.94, -1.17, 27.15]], "relaxed_positions_A": [[-9.82, -2.01, 6.51], [-8.15, -4.3, 6.76], [-10.19, -3.96, 6.96], [-1.72, 0.81, 6.74], [-5.47, 5.37, 6.94], [-6.57, 0.49, 7.13], [-3.75, 3.11, 6.94], [-4.56, 0.21, 7.0], [-9.84, -0.44, 7.29], [-5.33, 3.68, 7.44], [-10.33, -3.78, 8.94], [-9.55, -0.69, 8.99], [-6.27, 0.65, 9.09], [-5.54, 3.63, 9.17], [-10.57, -3.85, 10.65], [-6.01, 0.25, 10.76], [-11.33, -0.47, 11.01], [-3.7, 3.53, 11.12], [-9.31, -0.65, 11.03], [-1.98, 1.32, 11.14], [-7.25, -1.0, 11.12], [-5.68, 3.79, 11.2], [-9.35, -2.74, 11.46], [-5.99, 1.81, 11.66], [-9.13, -0.58, 13.13], [-5.78, 3.97, 13.34], [-9.44, -2.56, 13.59], [-9.43, -4.6, 13.7], [-13.15, -0.08, 13.73], [-5.81, 1.88, 13.74], [-11.43, -2.33, 13.8], [-3.78, 1.67, 13.82], [-2.21, 0.96, 14.06], [-4.58, 5.07, 14.21], [-9.47, -2.32, 15.59], [-1.95, 0.56, 15.74], [-5.56, 2.08, 15.76], [-4.92, 4.96, 15.91], [-9.82, -2.43, 17.29], [-5.3, 1.67, 17.43], [-3.73, 0.96, 17.67], [-11.41, -1.88, 17.7], [-1.7, 0.75, 17.75], [-9.69, -4.13, 17.76], [-6.53, 0.39, 17.8], [-4.96, 5.19, 17.91], [-8.62, -1.33, 18.16], [-5.27, 3.22, 18.36], [-1.51, 0.82, 19.84], [-5.05, 5.37, 20.04], [-8.69, -1.17, 20.35], [-8.73, -3.23, 20.34], [-5.53, 1.32, 20.35], [-5.1, 3.28, 20.42], [-10.67, -0.94, 20.66], [-3.07, 3.06, 20.6], [-9.94, -4.48, 20.78], [-12.3, -0.37, 20.91], [-8.57, -1.28, 22.41], [-9.59, -4.84, 22.45], [-5.0, 3.52, 22.44], [-12.73, -0.32, 22.59], [-8.99, -1.1, 24.09], [-4.71, 3.12, 24.1], [-3.15, 2.36, 24.19], [-10.57, -0.36, 24.15], [-9.58, -4.72, 24.46], [-9.21, -2.78, 24.82], [-5.86, 1.79, 24.53], [-12.55, -0.19, 24.58], [-0.94, 0.09, 24.78], [-4.5, 4.73, 24.96], [-2.93, -2.01, 6.51], [-6.59, 2.54, 6.76], [-8.63, 2.88, 6.96], [-8.61, 0.81, 6.74], [-7.03, -1.48, 6.94], [-8.13, -6.36, 7.13], [-5.31, -3.73, 6.94], [-11.44, 0.21, 7.0], [-2.95, -0.44, 7.29], [-6.89, -3.16, 7.44], [-8.77, 3.07, 8.94], [-2.66, -0.69, 8.99], [-7.83, -6.19, 9.09], [-7.09, -3.21, 9.17], [-9.01, 2.99, 10.65], [-12.9, 0.25, 10.76], [-4.45, -0.47, 11.01], [-5.26, -3.31, 11.12], [-2.42, -0.65, 11.03], [-8.86, 1.32, 11.14], [-5.69, 5.84, 11.12], [-7.24, -3.06, 11.2], [-7.79, 4.11, 11.46], [-7.55, -5.03, 11.66], [-2.24, -0.58, 13.13], [-7.33, -2.87, 13.34], [-7.88, 4.29, 13.59], [-7.87, 2.24, 13.7], [-6.27, -0.08, 13.73], [-7.37, -4.96, 13.74], [-4.54, -2.33, 13.8], [-10.67, 1.67, 13.82], [-9.09, 0.96, 14.06], [-6.14, -1.78, 14.21], [-7.92, 4.52, 15.59], [-8.84, 0.56, 15.74], [-7.12, -4.76, 15.76], [-6.48, -1.89, 15.91], [-8.26, 4.41, 17.29], [-6.86, -5.17, 17.43], [-10.62, 0.96, 17.67], [-4.53, -1.88, 17.7], [-8.59, 0.75, 17.75], [-8.13, 2.72, 17.76], [-8.08, -6.45, 17.8], [-6.52, -1.65, 17.91], [-1.73, -1.33, 18.16], [-6.83, -3.63, 18.36], [-8.4, 0.82, 19.84], [-6.61, -1.47, 20.04], [-1.82, -1.16, 20.3], [-7.17, 3.63, 20.42], [-7.05, -5.58, 20.29], [-6.66, -3.59, 20.4], [-3.8, -0.92, 20.39], [-4.64, -3.74, 20.51], [-8.41, 2.37, 20.76], [-5.38, -0.36, 20.84], [-1.91, -0.87, 22.3], [-8.2, 1.93, 22.42], [-6.57, -3.72, 22.42], [-5.63, -0.43, 22.55], [-2.15, -1.09, 24.01], [-6.24, -3.71, 24.12], [-9.89, 2.74, 24.4], [-3.79, -0.69, 24.44], [-7.94, 2.19, 24.42], [-7.15, 4.05, 24.32], [-7.43, -4.98, 24.78], [-5.76, -0.21, 24.56], [-7.9, 0.19, 24.75], [-6.58, -2.05, 24.62], [-6.48, 4.82, 36.73], [-6.65, 2.82, 34.84], [-6.48, 4.82, 32.91], [-6.65, 2.82, 31.0], [-6.46, 4.84, 28.99], [-6.71, 2.8, 27.17], [-12.82, -0.32, 36.73], [-4.54, 4.53, 34.84], [-12.82, -0.31, 32.91], [-4.54, 4.57, 30.97], [-12.88, -0.29, 28.98], [-4.45, 4.34, 27.02], [-10.7, 1.39, 36.73], [-10.87, -0.6, 34.84], [-10.7, 1.4, 32.91], [-10.88, -0.6, 30.96], [-10.76, 1.41, 29.08], [-10.9, -0.57, 27.17], [-8.59, 3.11, 36.73], [-8.76, 1.11, 34.84], [-8.59, 3.11, 32.91], [-8.78, 1.1, 30.99], [-8.58, 3.11, 29.11], [-8.82, 1.15, 27.2], [-2.93, 0.25, 36.73], [-3.1, -1.74, 34.84], [-2.93, 0.26, 32.91], [-3.09, -1.74, 30.99], [-2.86, 0.23, 29.08], [-3.13, -1.76, 27.16], [-9.26, -4.88, 36.73], [-0.99, -0.03, 34.84], [-9.26, -4.88, 32.91], [-0.97, -0.04, 30.98], [-9.23, -4.87, 28.98], [-1.13, 0.05, 26.99], [-7.15, -3.17, 36.73], [-7.32, -5.16, 34.84], [-7.15, -3.17, 32.91], [-7.34, -5.14, 30.97], [-7.2, -3.17, 29.0], [-7.23, -5.24, 27.01], [-5.04, -1.46, 36.73], [-5.21, -3.45, 34.84], [-5.04, -1.46, 32.91], [-5.21, -3.46, 30.99], [-5.05, -1.47, 29.11], [-5.2, -3.45, 27.17], [-4.71, 2.54, 36.73], [-4.87, 0.54, 34.84], [-4.71, 2.54, 32.91], [-4.85, 0.55, 30.98], [-4.72, 2.58, 29.07], [-4.85, 0.52, 27.23], [-11.04, -2.6, 36.73], [-2.76, 2.25, 34.84], [-11.04, -2.6, 32.91], [-2.75, 2.25, 30.97], [-11.03, -2.6, 29.05], [-2.76, 2.22, 27.14], [-8.93, -0.89, 36.73], [-9.1, -2.88, 34.84], [-8.93, -0.88, 32.91], [-9.1, -2.9, 30.98], [-8.92, -0.92, 29.07], [-9.22, -2.7, 26.97], [-6.82, 0.82, 36.73], [-6.98, -1.17, 34.84], [-6.82, 0.83, 32.91], [-6.98, -1.17, 31.0], [-6.83, 0.82, 29.09], [-6.94, -1.16, 27.19]], "largest_force_eV_per_A": 0.067}, "run_times": ["structure search with the learned potential PET-MAD and D3 (216 atoms): 418 s on 16 vCPUs (Intel Xeon).", "r²SCAN+rVV10 potentials and edges of a bulk crystal in our DFT code (24 atoms): 17 s on 16 vCPUs (Intel Xeon).", "HSE06 band edges of a bulk crystal in our DFT code (24 atoms): 19 s on 60 vCPUs (AMD EPYC).", "r²SCAN+rVV10 relaxation of a slab in our DFT code, 3 runs (72 to 216 atoms): 122 to 408 s each on 16 vCPUs (AMD EPYC, Intel Xeon).", "r²SCAN+rVV10 single point of a slab in our DFT code (216 atoms): 323 s on 60 vCPUs (Intel Xeon).", "r²SCAN+rVV10 single point of a slab in our DFT code, 2 runs (72 to 144 atoms): 136 to 211 s each on 16 vCPUs (AMD EPYC)."]}